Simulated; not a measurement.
{"subject": "The ideal tensile strength of the Σ3 (112)[1-10] symmetric tilt boundary of W (bcc)", "series": ["Tensile strength of grain boundaries in W (bcc): symmetric tilt about [1-10]", "Tensile strength of grain boundaries in W (bcc): symmetric tilt about [-111]", "Tensile strength of grain boundaries in W (bcc): the misorientation of the (111) twin, on other planes through [1-10]", "Tensile strength of the Σ3 (112)[1-10] symmetric tilt boundary in bcc crystals"], "method": "Plane-wave PAW DFT in VASP 6.6.1 (our patched build, which its runs name), at 0 K, without vibrations or spin–orbit coupling. A periodic bicrystal is stretched along its boundaries' normal, with its width held at the bulk's and no shear strain, and its atoms are relaxed at each step. The strength is the highest normal stress on that path. r²SCAN, PBEsol and RPBE each have a path of their own, on their own lattice and with their own random shaking. The cell is too small for a crack or a dislocation to start locally, so this is an ideal strength, far above a real one. The cell has 20 sites, is 2.7 Å across at its narrowest, and has two equivalent boundaries about 13 Å apart. Their starting form was proposed by a search on potentials, relaxed by DFT in our DFT code, and scaled to VASP's lattice. Strains count from that clean cell's height. The steps are of 3% strain, until the stress has fallen by a fifth, or for three steps after its highest. A bicrystal goes on past such a fall while it has slid more than it has opened, and for up to six steps after its highest while its stress is rising again. Two more, of 1.5% and 0.75%, then start from the highest point so far, and from any earlier peak that it fell a fifth from. Each step's start is shaken by 0.02 Å, and relaxed without symmetry, by an optimiser of ours, to 0.008 eV/Å, or until its stress is 30% under the highest. So a stress that is marked as not fully relaxed shows only where we stopped, and might have fallen to nothing. No test for saddles follows, and the highest point usually lies slightly past an instability. The perfect crystal is stretched along the same direction, but unshaken and in its smallest cell, so no slip or longer wave can lower its strength. The datasets are W_sv, the cutoff is 450 eV, and the Gaussian smearing is 0.15 eV. The bicrystal's mesh is 6×10×1. Stresses are corrected for the basis's own (Pulay) stress, which was found from the bulk's energies, and is +0.1 GPa in r²SCAN. The k-points that are listed for the lattice's runs are counted before the crystal's symmetry reduced them. The paths have no spin. r²SCAN's highest point is also solved from a start with parallel moments on its transition metals, though a rough first run in PBEsol can remove weak ones.", "known_errors": "In our tests, other shaking and a finer k-mesh changed 15 strengths of six boundaries by a median 2%, but one by over 10% (Cu with Bi), and moved Cu's stresses before the peak by up to 9% of its strength, and Al's by about 5%. Merely rerunning an Ir boundary that rearranges changed its strength by up to 12%. Doubling the cell's narrow side lowered the strength of Mo's Σ5 (310) by 11%, and made the Σ3 (111) of Mo and W give way sooner too, but didn't change that of NiAl's Σ5 (310). A second code, our DFT code, with the unstretched cell's height and shear relaxed, gave seven r²SCAN strengths from 5% lower to 0.5% higher. ", "lab_check": "Ideal strengths of grain boundaries have no lab check, as real ones fail from flaws at far lower stresses.", "the_perfect_crystal": {"strain_percent_and_stress_GPa": {"r²SCAN": [[0.0, -0.2], [3.0, 13.9], [6.0, 25.0], [9.0, 33.7], [12.0, 39.4], [15.0, 43.2], [18.0, 46.2], [21.0, 48.4], [24.0, 49.9], [27.0, 50.9], [30.0, 51.4], [33.0, 51.6], [33.75, 51.6], [34.5, 51.5], [36.0, 51.4], [39.0, 50.9], [42.0, 50.2]], "PBEsol": [[0.0, -0.3], [3.0, 13.7], [6.0, 24.8], [9.0, 33.6], [12.0, 39.6], [15.0, 43.7], [18.0, 46.8], [21.0, 49.0], [24.0, 50.5], [27.0, 51.5], [30.0, 52.0], [33.0, 52.3], [33.75, 52.3], [34.5, 52.2], [36.0, 52.1], [39.0, 51.8], [42.0, 51.1]], "RPBE": [[0.0, -0.2], [3.0, 12.7], [6.0, 22.7], [9.0, 30.6], [12.0, 35.9], [15.0, 39.4], [18.0, 42.1], [21.0, 44.0], [24.0, 45.3], [27.0, 46.1], [30.0, 46.5], [33.0, 46.7], [33.75, 46.6], [34.5, 46.6], [36.0, 46.5], [39.0, 46.1], [42.0, 45.5]]}, "strength_GPa": {"r²SCAN": 51.6, "PBEsol": 52.3, "RPBE": 46.7}, "r²SCAN_at_the_highest_stress": {"mean_sideways_stress_GPa": 35.0, "shear_stress_on_the_plane_GPa": 0.9}}, "the_boundary": {"strain_percent_and_stress_GPa": {"r²SCAN": [[0.0, 0.2], [3.0, 13.7], [6.0, 24.2], [9.0, 32.4], [12.0, 37.9], [15.0, 42.3], [18.0, 45.5], [21.0, 47.8], [24.0, 49.4], [24.75, 29.8, "not fully relaxed"], [25.5, 31.2, "not fully relaxed"], [27.0, 33.5, "not fully relaxed"]], "PBEsol": [[0.0, 0.2], [3.0, 14.1], [6.0, 24.4], [9.0, 32.8], [12.0, 38.5], [15.0, 42.9], [18.0, 46.2], [21.0, 48.4], [22.5, 49.3], [23.25, 49.6], [24.0, 32.7, "not fully relaxed"]], "RPBE": [[0.0, 0.2], [3.0, 12.6], [6.0, 22.2], [9.0, 29.7], [12.0, 34.8], [15.0, 38.7], [18.0, 41.5], [21.0, 43.4], [21.75, 43.8], [22.5, 28.2, "not fully relaxed"], [24.0, 29.0, "not fully relaxed"]]}, "strength_GPa": {"r²SCAN": 49.4, "PBEsol": 49.6, "RPBE": 43.8}, "r²SCAN_at_the_highest_stress": {"mean_sideways_stress_GPa": 31.2, "shear_stress_on_the_plane_GPa": 0.0}, "r²SCAN_structures": {"most_stretched_bond": {"atoms": "W–W", "length_A": {"at_0_percent": 2.74, "at_the_highest_stress": 3.46}, "its_nearer_atom_from_a_boundary_A": 1.4}, "roomiest_hole": {"at_0_percent": {"radius_to_the_nearest_nucleus_A": 1.9, "that_atom's_first_distance_from_a_boundary_A": 1}, "at_the_highest_stress": {"radius_to_the_nearest_nucleus_A": 2.2, "that_atom's_first_distance_from_a_boundary_A": 1}, "at_27_percent_not_fully_relaxed": {"radius_to_the_nearest_nucleus_A": 3.3, "that_atom's_first_distance_from_a_boundary_A": 1}}, "largest_sideways_slip_between_neighbours_A": {"at_the_highest_stress": 0.1, "at_27_percent_not_fully_relaxed": 1.0}}}, "result": {"strength_GPa": {"r²SCAN": 49.4, "PBEsol": 49.6, "RPBE": 43.8}, "change_from_the_perfect_crystal_percent": {"r²SCAN": -4.3, "PBEsol": -5.0, "RPBE": -6.1}, "agreement": "The methods span 12% of the highest strength. In r²SCAN, PBEsol and RPBE it's within 10% of the perfect crystal, which is too close to tell."}, "structure": {"about": "The bicrystal at its highest stress, relaxed in r²SCAN, in Cartesian Å. Its boundaries began near 0.5 and 0.0 of its height.", "cell": [[4.487, 0.0, 0.0], [0.0, 2.748, 0.0], [0.0, 0.0, 32.347]], "atoms": ["W 0.01 0.41 0.01", "W 2.25 2.20 1.73", "W 0.01 1.31 3.34", "W 2.25 0.41 4.92", "W 0.00 2.27 6.50", "W 2.25 1.38 8.09", "W 0.00 0.49 9.68", "W 2.24 2.35 11.26", "W 0.00 1.45 12.85", "W 2.24 0.56 14.45", "W 0.00 2.34 16.18", "W 2.25 0.55 17.90", "W 0.00 1.44 19.51", "W 2.25 2.34 21.10", "W 0.00 0.48 22.67", "W 2.25 1.37 24.26", "W 0.01 2.26 25.86", "W 2.25 0.40 27.43", "W 0.01 1.30 29.02", "W 2.25 2.19 30.62"]}, "run_times": ["r²SCAN stresses of the perfect crystal, for its lattice, in VASP (1 atoms): 92 s on 16 vCPUs (Intel Xeon).", "PBEsol stresses of the perfect crystal, for its lattice, in VASP (1 atoms): 43 s on 16 vCPUs (AMD EPYC).", "RPBE stresses of the perfect crystal, for its lattice, in VASP (1 atoms): 62 s on 16 vCPUs (AMD EPYC).", "r²SCAN relaxation in VASP, 12 runs (20 atoms): 560 to 3,569 s each on 32 vCPUs (AMD EPYC, Intel Xeon).", "r²SCAN single point from other starting moments in VASP (20 atoms): 796 s on 32 vCPUs (AMD EPYC).", "PBEsol relaxation in VASP, 11 runs (20 atoms): 253 to 1,148 s each on 32 vCPUs (AMD EPYC, Intel Xeon).", "RPBE relaxation in VASP, 11 runs (20 atoms): 275 to 2,480 s each on 32 vCPUs (AMD EPYC, Intel Xeon).", "r²SCAN relaxation in VASP, 17 runs (1 atoms): 89 to 215 s each on 16 vCPUs (AMD EPYC, Intel Xeon).", "r²SCAN single point from other starting moments in VASP (1 atoms): 306 s on 16 vCPUs (AMD EPYC).", "PBEsol relaxation in VASP, 17 runs (1 atoms): 31 to 58 s each on 16 vCPUs (AMD EPYC, Intel Xeon).", "RPBE relaxation in VASP, 17 runs (1 atoms): 41 to 73 s each on 16 vCPUs (AMD EPYC, Intel Xeon)."]}